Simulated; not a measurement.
{"property": "nucleation of a metal on a surface: a small cluster, flat against heaped", "metal": "Zn", "atoms": 4, "substrate": "graphene", "series": ["Zn clusters on graphene, by the number of atoms", "Clusters of 4 atoms on graphene, by the metal", "Clusters of 4 Zn atoms, by the substrate"], "slab": "It's one free-standing layer. Its cell has 50 atoms.", "method": "Plane-wave PAW DFT, with a dipole correction, a 4×4 k-mesh and 0.05 eV of Gaussian smearing, from which the energies are extrapolated to none. r²SCAN+rVV10 (cutoff 450 eV) chose the structures. PBEsol (420 eV) and rev-vdW-DF2 (420 eV) relaxed those again wherever they give a value, with no wider search. Each of these has its own lattice constant. In the DFT code each final energy had a search for lower electronic states with collinear spins, which doesn't try every magnetic order. There is no spin–orbit, zero-point or thermal term, and no vibrations were calculated. The free atom is in each method's lowest state, which needn't be the real atom's.", "search": "The learned potentials PET-MAD-S v1.6.0 and PET-OMat-S v1.0.0 (with D3) and a third one relaxed 450 random, grown and altered starts, and any that split or came within 4.3 Å of its periodic image was dropped. r²SCAN+rVV10 at 450 eV on a 2×2 k-mesh shifted off Γ began to relax 19 of their low structures, and went on with 9, of which 4 had the full settings. A potential also chose some of the relaxations' steps, but every structure here ends on DFT's own forces (at most 0.06 eV/Å, or 0.08 in the other relaxed methods).", "definitions": "A cluster is heaped if an atom sits on top of others, or stands over 1.2 Å above one and clearly further from the slab, so an upright one counts. Any other is called flat, and can be tilted, puckered or even three-dimensional. Either may be a saddle. One under which a bond of the slab has parted counts apart, as reacted. Reactions, alloying and defects weren't searched for. But for their difference, the energies are of the lower of flat and heaped, and a positive binding is a gain.", "known_errors": "This method missed our own marks against measurements. In r²SCAN+rVV10, dimers' binding on metals had a median error of 47% (0.09 eV; always guessing the measured median gives 34%), too strong in 6 of 14, with the right sign in 10 of 11 changes over 0.1 eV. Lone atoms' binding, nearly all on metals, had a median error of 26% (0.53 eV; always guessing the measured median gives 15%), too strong in 21 of 26, with the right sign in 48 of 62 changes over 0.1 eV. Whether the flat cluster of six is the lower gave the observed wetting in 50 of 59 pairs, and wrongly said 'wets' in 9 and 'does not wet' in 0, while guessing that metals alone are wetted gets 50. No nitride, silica or passivated face was among these. A search of twice the effort from another seed, on 25 random pairs of this sort, ended over 0.1 eV lower for 8 of 129 structures and as much higher for 1 (by at most 1.2 eV, or 11% of that one's binding against free atoms). It found 6 forms that the first hadn't, and missed 3. With a denser mesh (and a metal one layer thicker) or a wider sheet, the binding per atom of 12 clusters of four against free atoms moved by at most 0.09 eV (2%). Heaped less flat moved by at most 0.11 eV (10% of its mean size), but for one case whose new search missed the lowest heap, by 2.0 eV.", "energies_eV": {"heaped less flat, for the whole cluster (positive if flat is lower)": {"r²SCAN+rVV10": -0.56, "PBEsol": -0.68, "rev-vdW-DF2": -0.31}, "binding per atom, against lone adatoms": {"r²SCAN+rVV10": 0.32, "PBEsol": 0.37, "rev-vdW-DF2": 0.14}, "binding of the last atom, against a lone adatom": {"r²SCAN+rVV10": 0.78, "PBEsol": 0.91, "rev-vdW-DF2": 0.37}, "energy per atom over the bulk metal": {"r²SCAN+rVV10": 1.22, "PBEsol": 1.16, "rev-vdW-DF2": 0.84}, "binding per atom, against free atoms": {"r²SCAN+rVV10": 0.47, "PBEsol": 0.42, "rev-vdW-DF2": 0.27}, "binding against two clusters, of 2 and 2 atoms": {"r²SCAN+rVV10": 1.09, "PBEsol": 1.23, "rev-vdW-DF2": 0.5}}, "agreement_on_the_sign": {"heaped less flat, for the whole cluster (positive if flat is lower)": "all 3 methods agree", "binding per atom, against lone adatoms": "all 3 methods agree"}, "structures_in_r²SCAN+rVV10": {"surface_cell_ang": [[12.27, 0.0], [6.14, 10.63]], "flat": {"shape": "planar", "raised_atoms": 0, "distances_between_neighbours_ang": [2.65, 2.66, 2.67, 2.71], "each_atom's_nearest_in_the_slab_ang": ["C 3.41", "C 3.45", "C 3.45", "C 3.42"], "heights_over_the_clean_slab's_highest_atom_but_H_ang": [3.28, 3.22, 3.26, 3.28], "largest_move_of_a_slab_atom_but_H_ang": 0.02, "bader_charge_e": 0.07, "atoms'_Hirshfeld_moments_muB": [0.0, 0.0, 0.0, 0.0], "moment_of_the_cell_muB": 0.0, "work_function_eV": 4.43, "binding_within_the_cluster_lifted_off_and_frozen_eV": 0.68, "binding_of_that_frozen_cluster_to_the_slab_eV": 0.63, "distance_to_its_periodic_image_ang": 7.0, "atoms_from_its_middle_ang": ["Zn -1.91 1.32 0.02", "Zn 0.04 -0.49 -0.04", "Zn 1.23 -2.93 0.00", "Zn 0.64 2.09 0.02"], "nearest_slab_atoms_ang": ["C -2.68 0.92 -3.28", "C -0.23 2.34 -3.28", "C 1.00 3.05 -3.27", "C 1.00 0.22 -3.27", "C 1.00 -1.20 -3.27", "C 2.23 -3.33 -3.27", "C 1.00 -4.04 -3.27", "C -1.45 0.21 -3.28", "C -2.68 2.34 -3.28", "C -0.23 -1.91 -3.27", "C -0.23 0.92 -3.28", "C 2.23 -1.91 -3.27", "C -0.23 -3.33 -3.27", "C -1.45 -1.20 -3.27", "C 2.23 2.34 -3.26", "C -1.45 3.05 -3.28", "C 2.23 0.92 -3.27"]}, "heaped": {"shape": "three-dimensional", "raised_atoms": 1, "distances_between_neighbours_ang": [2.58, 2.58, 2.58, 2.6, 2.6, 2.6], "each_atom's_nearest_in_the_slab_ang": ["C 3.64", "C 3.65", "C 3.64", "C 5.55"], "heights_over_the_clean_slab's_highest_atom_but_H_ang": [3.37, 3.37, 3.37, 5.5], "largest_move_of_a_slab_atom_but_H_ang": 0.04, "bader_charge_e": 0.05, "atoms'_Hirshfeld_moments_muB": [0.0, 0.0, 0.0, 0.0], "moment_of_the_cell_muB": 0.0, "work_function_eV": 4.5, "binding_within_the_cluster_lifted_off_and_frozen_eV": 1.44, "binding_of_that_frozen_cluster_to_the_slab_eV": 0.42, "distance_to_its_periodic_image_ang": 9.7, "atoms_from_its_middle_ang": ["Zn -0.01 1.49 -0.53", "Zn -1.28 -0.76 -0.53", "Zn 1.30 -0.73 -0.53", "Zn 0.00 0.00 1.59"], "nearest_slab_atoms_ang": ["C 2.45 -1.42 -3.92", "C -0.01 2.84 -3.92", "C -2.46 -1.42 -3.92", "C 2.45 0.00 -3.93", "C -1.23 -2.13 -3.93", "C -1.23 2.13 -3.93", "C 1.22 2.13 -3.93", "C 1.22 -2.13 -3.93", "C -2.46 0.00 -3.93", "C -0.01 -1.42 -3.94", "C 1.22 0.71 -3.94", "C -1.23 0.71 -3.94", "C 0.00 0.00 -3.95"]}}, "lone_adatom": {"binding_against_the_free_atom_eV": {"r²SCAN+rVV10": 0.15, "PBEsol": 0.05, "rev-vdW-DF2": 0.13}, "in_r²SCAN+rVV10": {"each_atom's_nearest_in_the_slab_ang": ["C 3.57"], "heights_over_the_clean_slab's_highest_atom_but_H_ang": [3.26], "largest_move_of_a_slab_atom_but_H_ang": 0.01, "bader_charge_e": 0.02, "atoms'_Hirshfeld_moments_muB": [0.0], "moment_of_the_cell_muB": 0.0, "work_function_eV": 4.38}}, "free_atom's_unpaired_electrons": {"r²SCAN+rVV10": 0.0, "PBEsol": 0.0, "rev-vdW-DF2": 0.0}, "bulk_metal_cohesive_energy_eV": {"r²SCAN+rVV10": 1.69, "PBEsol": 1.58, "rev-vdW-DF2": 1.1}, "clean_slab_in_r²SCAN+rVV10": {"work_function_eV": 4.27}, "other_runs": "Those of the lone adatom, the clean slab and the other references are in this pair's record of two atoms, and each smaller cluster's in its own.", "run_times": ["relaxations with a learned potential, and not DFT, 5 runs (54 atoms): 1 to 10 s each on one shared H100.", "search for a cluster's structures on the learned potential PET-MAD-S v1.6.0 (54 atoms): 246 s on 8 vCPUs (AMD EPYC).", "search for a cluster's structures on the learned potential PET-OMat-S v1.0.0 (54 atoms): 161 s on 8 vCPUs (Intel Xeon).", "r²SCAN+rVV10 points of a first look at a cluster, in the DFT code, 6 runs (54 atoms): 9 to 12 s each on one H100.", "r²SCAN+rVV10 points of a first look at a cluster (first steps chosen on PET-MAD-S v1.6.0, corrected to them), in the DFT code, 7 runs (54 atoms): 17 to 32 s each on one H100.", "r²SCAN+rVV10 points of a first look at a cluster (first steps chosen on PET-OMat-S v1.0.0, corrected to them), in the DFT code, 6 runs (54 atoms): 15 to 29 s each on one H100.", "r²SCAN+rVV10 points that relax a cluster (first steps chosen on PET-OMat-S v1.0.0, corrected to them), in the DFT code, 3 runs (54 atoms): 14 to 26 s each on one H100.", "r²SCAN+rVV10 points that relax a cluster, in the DFT code, 6 runs (54 atoms): 9 to 15 s each on one H100.", "r²SCAN+rVV10 points that relax a cluster, with the search for lower states (first steps chosen on PET-OMat-S v1.0.0, corrected to them), in the DFT code, 2 runs (54 atoms): 28 to 30 s each on one H100.", "r²SCAN+rVV10 points that relax a cluster, with the search for lower states, in the DFT code, 2 runs (54 atoms): 16 to 19 s each on one H100.", "PBEsol points that relax a cluster, with the search for lower states (first steps chosen on PET-OMat-S v1.0.0, corrected to them), in the DFT code (54 atoms): 24 s on one H100.", "rev-vdW-DF2 points that relax a cluster, with the search for lower states (first steps chosen on PET-OMat-S v1.0.0, corrected to them), in the DFT code (54 atoms): 42 s on one H100.", "r²SCAN+rVV10 single points of a cluster lifted off its slab, with the search for lower states, in the DFT code, 2 runs (4 atoms): 11 to 12 s each on one H100.", "PBEsol points that relax a cluster, with the search for lower states, in the DFT code (54 atoms): 19 s on one H100.", "rev-vdW-DF2 points that relax a cluster, with the search for lower states, in the DFT code (54 atoms): 17 s on one H100."]}